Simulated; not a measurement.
{"property": "wetting of a surface by a metal: the energies of its first pseudomorphic layers", "metal": "Os", "substrate": "Rh(111)", "series": ["Whole layers on Rh(111), by the metal", "Whole layers of Os, by the substrate"], "slab": "The slab was cut from the bulk crystal, and its lowest 2 atoms are held. Its cell has 8 atoms.", "method": "Plane-wave PAW DFT, with a dipole correction, a 18×18 k-mesh and 0.15 eV of Gaussian smearing, from which the energies are extrapolated to none. r²SCAN+rVV10 (cutoff 570 eV) chose the structures. PBEsol (420 eV), rev-vdW-DF2 (420 eV) and RPBE (420 eV) relaxed those again wherever they give a value, with no wider search. Each of these has its own lattice constant. In the DFT code each final energy had a search for lower electronic states with collinear spins, which doesn't try every magnetic order. There is no spin–orbit, zero-point or thermal term, and no vibrations were calculated. The free atom is in each method's lowest state, which needn't be the real atom's.", "search": "Each layer has one atom in the face's smallest cell. It was relaxed from each deep hollow of the best stack so far. Each method then relaxed the best again from a shifted start with no symmetry, while the other places may be saddles. The buried layer began as the first, with its atom and the substrate's top one swapped. The face's smallest cell allows nothing with a longer period, such as a slightly denser or looser layer, a dislocation, a ripple, or an alloy or antiferromagnetic order within a layer, any of which could lie lower. The clean face is unreconstructed too, which favours wetting where the real one reconstructs.", "definitions": "A layer's energy is the best stack's with it less the best without it, for each atom, over the unstrained bulk metal. If the first is negative, a whole layer is lower than large islands on this bare surface, so the metal wets it in equilibrium. If it's positive, this pseudomorphic layer alone doesn't wet.", "known_errors": "This method missed our own mark against measurements. In r²SCAN+rVV10 the first layer's sign gave the observed growth in 29 of 35 pairs, and wrongly said 'wets' in 1 and 'does not wet' in 5, while guessing that metals alone are wetted gets 29. Most of the latter misses are cobalt's. Real growth needn't be in equilibrium, and no nitride or carbide was among those pairs. On twelve of their own faces, metals' layers, which should be zero, were within 0.04 eV of it (about 1% of their cohesive energies). The smallest cell can hold a layer that isn't stable. Growing a stack layer by layer can miss a lower one. ", "doubts": ["Some of these results are doubtful; see the notes after them."], "layers'_energies_over_the_bulk_metal_eV": {"layer 1": {"r²SCAN+rVV10": 0.46, "PBEsol": 0.42, "rev-vdW-DF2": 0.42, "RPBE": 0.46}, "layer 2": {"r²SCAN+rVV10": -0.07, "PBEsol": -0.07, "rev-vdW-DF2": -0.07, "RPBE": -0.1}, "layer 3": {"r²SCAN+rVV10": 0.04, "PBEsol": 0.05, "rev-vdW-DF2": 0.03, "RPBE": 0.02}}, "agreement_on_the_sign": {"layer 1": "all 4 methods agree", "layer 2": "all 4 methods agree", "layer 3": "too close to tell, as a value is within 0.04 eV of zero"}, "first_layer's_change_of_the_surface_energy_J_per_m2": {"r²SCAN+rVV10": 1.18, "PBEsol": 1.1, "rev-vdW-DF2": 1.08, "RPBE": 1.14}, "first_layer's_binding_against_free_atoms_eV": {"r²SCAN+rVV10": 8.1, "PBEsol": 9.04, "rev-vdW-DF2": 8.29, "RPBE": 7.14}, "first_layer_buried_under_the_substrate's_top_layer_over_lying_on_it_eV": {"r²SCAN+rVV10": -0.42, "PBEsol": -0.4, "rev-vdW-DF2": -0.4, "RPBE": -0.43}, "free_atom's_unpaired_electrons": {"r²SCAN+rVV10": 4.0, "PBEsol": 4.0, "rev-vdW-DF2": 4.0, "RPBE": 4.0}, "bulk_metal_cohesive_energy_eV": {"r²SCAN+rVV10": 8.56, "PBEsol": 9.46, "rev-vdW-DF2": 8.71, "RPBE": 7.59}, "in_r²SCAN+rVV10": {"surface_cell_ang": [[2.679, 0.0], [1.339, 2.32]], "bulk_metal": "hcp, with a = 2.731 Å and c = 4.309 Å", "principal_strains_of_the_layers_percent": {"against its own hcp (0001)": [-1.9, -1.9]}, "clean_slab": {"work_function_eV": 5.24}, "with 1 layer": {"neighbours_beneath_from_the_first_layer_up": ["3 Rh at 2.62 Å, and straight above Rh at a depth of 6.53 Å"], "top_layer's_other_places_over_this_one_eV": {"3 Rh at 2.62 Å, and straight above Rh at a depth of 4.34 Å": 0.04}, "bader_charges_from_the_first_layer_up_e": [0.0], "Hirshfeld_moments_from_the_first_layer_up_muB": [0.0], "top_layer's_d_band_centre_within_-10_to_8_eV_of_the_Fermi_level_eV": -1.75, "work_function_eV": 5.64, "atoms_ang": ["Rh 1.339 0.773 2.000", "Rh 2.679 1.547 4.187", "Rh 0.000 0.002 6.352", "Rh 1.339 0.776 8.552", "Rh 2.679 1.550 10.738", "Rh 0.000 0.005 12.923", "Rh 1.340 0.778 15.113", "Rh 2.679 1.552 17.345", "Os 4.019 2.325 19.456"]}, "with 2 layers": {"neighbours_beneath_from_the_first_layer_up": ["3 Rh at 2.66 Å, and straight above Rh at a depth of 6.59 Å", "3 Os at 2.59 Å, and straight above Rh at a depth of 4.25 Å"], "top_layer's_other_places_over_this_one_eV": {"3 Os at 2.61 Å, and straight above Rh at a depth of 6.54 Å": 0.09}, "bader_charges_from_the_first_layer_up_e": [0.12, -0.05], "Hirshfeld_moments_from_the_first_layer_up_muB": [0.01, 0.01], "top_layer's_d_band_centre_within_-10_to_8_eV_of_the_Fermi_level_eV": -2.0, "work_function_eV": 5.41, "atoms_ang": ["Rh 1.339 0.773 2.000", "Rh 2.679 1.547 4.187", "Rh 0.000 0.000 6.356", "Rh 1.339 0.773 8.554", "Rh 2.679 1.546 10.740", "Rh 0.000 0.000 12.922", "Rh 1.339 0.773 15.106", "Rh 2.679 1.547 17.346", "Os 4.018 2.321 19.514", "Os 6.697 3.868 21.595"]}, "with 3 layers": {"neighbours_beneath_from_the_first_layer_up": ["3 Rh at 2.69 Å, and straight above Rh at a depth of 6.60 Å", "3 Os at 2.64 Å, and straight above Rh at a depth of 4.34 Å", "3 Os at 2.61 Å, and straight above Os at a depth of 4.24 Å"], "top_layer's_other_places_over_this_one_eV": {"3 Os at 2.65 Å, and straight above Rh at a depth of 8.73 Å": 0.25}, "bader_charges_from_the_first_layer_up_e": [0.02, 0.11, -0.08], "Hirshfeld_moments_from_the_first_layer_up_muB": [0.0, 0.0, 0.0], "top_layer's_d_band_centre_within_-10_to_8_eV_of_the_Fermi_level_eV": -1.79, "work_function_eV": 5.47, "atoms_ang": ["Rh 1.339 0.773 2.000", "Rh 2.679 1.547 4.187", "Rh 0.000 0.001 6.353", "Rh 1.339 0.774 8.551", "Rh 2.679 1.548 10.738", "Rh 0.000 0.001 12.923", "Rh 1.339 0.774 15.104", "Rh 2.679 1.546 17.328", "Os 4.018 2.318 19.526", "Os 6.696 3.865 21.669", "Os 8.036 4.638 23.770"]}, "with the buried layer": {"top_atoms_ang": ["Rh 0.000 0.000 12.922", "Rh 1.339 0.773 15.165", "Os 2.678 1.546 17.317", "Rh 4.018 2.319 19.453"]}}, "notes_on_the_results": {"doubts": ["The clean slab is magnetic in r²SCAN+rVV10, which may be an artefact, and the energies there include whatever of that magnetism the metal quenches."]}, "run_times": ["r²SCAN+rVV10 relaxation of a bulk metal in the DFT code, 2 runs (1 to 2 atoms): 9 to 18 s each on 8 vCPUs (AMD EPYC).", "r²SCAN+rVV10 relaxation of a clean slab (8 atoms): 145 s on 16 vCPUs (AMD EPYC).", "r²SCAN+rVV10 relaxation of whole layers, with the search for lower states, in the DFT code, 8 runs (9 to 11 atoms): 354 to 914 s each on 8 vCPUs (AMD EPYC).", "r²SCAN+rVV10 relaxation of whole layers from a shifted start, with no symmetry, in the DFT code, 4 runs (9 to 11 atoms): 122 to 317 s each on 8 vCPUs (AMD EPYC).", "PBEsol relaxation of a bulk metal in the DFT code, 2 runs (1 to 2 atoms): 8 to 9 s each on 8 vCPUs (AMD EPYC).", "PBEsol relaxation of a clean slab (8 atoms): 5 s on 16 vCPUs (AMD EPYC).", "PBEsol relaxation of whole layers, with the search for lower states, in the DFT code, 4 runs (9 to 11 atoms): 104 to 201 s each on 8 vCPUs (AMD EPYC).", "PBEsol relaxation of whole layers from a shifted start, with no symmetry, in the DFT code, 4 runs (9 to 11 atoms): 49 to 141 s each on 8 vCPUs (AMD EPYC).", "rev-vdW-DF2 relaxation of a bulk metal in the DFT code, 2 runs (1 to 2 atoms): 8 to 17 s each on 8 vCPUs (AMD EPYC).", "rev-vdW-DF2 relaxation of a clean slab (8 atoms): 6 s on 16 vCPUs (AMD EPYC).", "rev-vdW-DF2 relaxation of whole layers, with the search for lower states, in the DFT code, 4 runs (9 to 11 atoms): 110 to 191 s each on 8 vCPUs (AMD EPYC).", "rev-vdW-DF2 relaxation of whole layers from a shifted start, with no symmetry, in the DFT code, 4 runs (9 to 11 atoms): 47 to 131 s each on 8 vCPUs (AMD EPYC).", "RPBE relaxation of a bulk metal in the DFT code, 2 runs (1 to 2 atoms): 8 to 9 s each on 8 vCPUs (AMD EPYC).", "RPBE relaxation of a clean slab (8 atoms): 5 s on 16 vCPUs (AMD EPYC).", "RPBE relaxation of whole layers, with the search for lower states, in the DFT code, 4 runs (9 to 11 atoms): 119 to 216 s each on 8 vCPUs (AMD EPYC).", "RPBE relaxation of whole layers from a shifted start, with no symmetry, in the DFT code, 4 runs (9 to 11 atoms): 38 to 100 s each on 8 vCPUs (AMD EPYC).", "r²SCAN+rVV10 single point of a clean slab, with the search for lower states, in the DFT code (8 atoms): 187 s on 16 vCPUs (AMD EPYC).", "r²SCAN+rVV10 states of a free atom in the DFT code (1 atoms): 363 s on 8 vCPUs (AMD EPYC).", "PBEsol single point of a clean slab, with the search for lower states, in the DFT code (8 atoms): 37 s on 16 vCPUs (AMD EPYC).", "PBEsol states of a free atom in the DFT code (1 atoms): 23 s on 8 vCPUs (AMD EPYC).", "rev-vdW-DF2 single point of a clean slab, with the search for lower states, in the DFT code (8 atoms): 48 s on 16 vCPUs (AMD EPYC).", "rev-vdW-DF2 states of a free atom in the DFT code (1 atoms): 43 s on 8 vCPUs (AMD EPYC).", "RPBE single point of a clean slab, with the search for lower states, in the DFT code (8 atoms): 50 s on 16 vCPUs (AMD EPYC).", "RPBE states of a free atom in the DFT code (1 atoms): 55 s on 8 vCPUs (AMD EPYC)."]}